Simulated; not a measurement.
{"title": "Ordered monolayers of R–COOH (R = 11-aminoundecyl) on bare Cu₂O(111)", "method": "Plane-wave PAW DFT in VASP 6.6.1, at 0 K with no vibrations. rev-vdW-DF2 relaxed the structures, and r²SCAN+rVV10, optB88-vdW and BEEF-vdW are single points on those. The three vdW-DFs use VASP's recommended PAW datasets at 500 eV, and r²SCAN+rVV10 harder ones at 600 eV. The single points have real-space projectors, a dipole correction and on a metal a finer mesh of k-points than the relaxations. Smearing is Gaussian, of 0.15 eV on a metal and otherwise 0.03, and energies are extrapolated to none. At each density, rigid molecules with extended chains were packed from random starts, the learned potential PET-MAD-S with D3 relaxed and varied the best of those, and DFT relaxed the lowest few. The free molecule is the lowest of up to four conformers, with its chain extended. A second search on the potential began from the lowest arrangements of the heads and their protons that it had found with ethyl tails.", "known_errors": "This kind of calculation missed our marks against measured monolayers, each of which was compared at its measured density, or else at the one with the lowest energy per molecule. For 33 layers the change of work function was off by 0.5 to 0.6 eV (69 to 87%, by the functional), mostly too negative, which is about as poor as guessing one value. Only 8 of those were measured from a clean face, and there rev-vdW-DF2 was off by 0.4 eV (56%). The tilts of 22 were off by 23° (109%), mostly too large. The thicknesses of 13 were off by 18%, and the densities of 18 by 19%, both mostly too small. The energies are unchecked. A second, harder search of 55 random layers found a packing over 0.1 eV lower for 3 of them, by up to 0.3 eV (16%). It moved their changes of work function, which depend strongly on the packing, by about 0.14 eV (12%) on average, and by up to 1.6 eV. Finer k-points moved 16 layers' energies by at most 0.02 eV (0.3% on average). The layer is a perfect crystal with at most three molecules in its cell, on a flat face. So small a cell can space the heads unevenly, which overstates a layer's crowding. A real layer has disordered chains, domains and pinholes, and may rebuild the face, as thiolates do on Cu, Ag and Au by binding adatoms. The search started from the stated form of the head, with acidic protons free to move, so another form may be lower. No barrier to forming the layer, or to its falling apart, was calculated. The energies leave out the entropy that a gas loses on binding, and any solvent, so they don't by themselves say which density forms. ", "face": {"name": "bare Cu₂O(111)", "made": "The slab was cut from the bulk crystal, with 4 trilayers, of which the lowest 2 are held. Its back is bare and relaxed. It keeps the lattice constants of r²SCAN+rVV10, and was relaxed again in each layer's own cell.", "reference": "In some cells the clean face takes another form, which in rev-vdW-DF2 lowers its energy by 0.13 eV per nm², and changes its work function by -0.13 eV. The energies and changes of work function all count from that form, whose gain per area and vacuum level are from runs in one such cell.", "caveat": "This is the stoichiometric face, whose singly bonded Cu have sunk sideways, 1.6 Å from their sites, and move easily. A face without them may be more stable, and wasn't tried."}, "molecule": {"formula": "C₁₂H₂₅NO₂", "smiles": "OC(=O)CCCCCCCCCCCN", "R": "11-aminoundecyl"}, "equation": "R–COOH → RCOO* + H*", "notation": "* marks what is on the face, and a negative energy is downhill from the clean face and the gas. The H* is on one of the face's anions. A tilt is from the face's normal, and the thickness runs from the clean face's highest atom to each molecule's highest, both other than H, and is averaged over the cell's molecules. The change of work function is that of the vacuum level over the face, against that under the slab. It leaves out band bending.", "layers": [{"molecules_per_nm²": 4.84, "area_per_molecule_Å²": 20.7, "molecules_in_the_cell": 3, "k_points": "2×3", "energy_of_the_equation_per_molecule_eV": {"rev-vdW-DF2": -2.23, "r²SCAN+rVV10": -2.35, "optB88-vdW": -2.73, "BEEF-vdW": -1.82}, "energy_per_area_in_rev-vdW-DF2_eV_per_nm²": -10.8, "change_of_work_function_eV": {"rev-vdW-DF2": -2.38, "r²SCAN+rVV10": -2.42, "optB88-vdW": -2.36, "BEEF-vdW": -2.21}, "tilt_of_each_tail_degrees": [33, 31, 31], "thickness_Å": 15.2, "gauche_bonds_within_the_cell's_tails": 0, "each_molecule's_bonds_to_the_face_Å": ["none", "O–Cu 1.88", "O–Cu 1.87"], "packings_relaxed_with_the_potential": 480, "DFT's_other_packings_above_it_eV_per_molecule": [0.05, 0.08, 0.14], "notes_on_the_results": {"doubts": ["Not every molecule has a bond to the face, going by distances.", "Protons moved as it relaxed. In each cell the molecules have given 2 to the face, where by the equation they give 3. The values are of the relaxed structure.", "One of the face's Cu has moved by 1.3 Å under the layer, and the values include that change of the face."]}}, {"molecules_per_nm²": 3.23, "area_per_molecule_Å²": 31.0, "molecules_in_the_cell": 1, "k_points": "3×3", "energy_of_the_equation_per_molecule_eV": {"rev-vdW-DF2": -2.38, "r²SCAN+rVV10": -2.46, "optB88-vdW": -2.81, "BEEF-vdW": -2.07}, "energy_per_area_in_rev-vdW-DF2_eV_per_nm²": -7.7, "change_of_work_function_eV": {"rev-vdW-DF2": -2.04, "r²SCAN+rVV10": -2.09, "optB88-vdW": -2.03, "BEEF-vdW": -1.93}, "tilt_of_each_tail_degrees": [52], "thickness_Å": 11.3, "gauche_bonds_within_the_cell's_tails": 0, "each_molecule's_bonds_to_the_face_Å": ["O–Cu 1.87"], "packings_relaxed_with_the_potential": 238, "DFT's_other_packings_above_it_eV_per_molecule": [0.08, 0.08], "doubts": ["Some of these results are doubtful; see the notes after them."], "notes_on_the_results": {"doubts": ["Protons moved as it relaxed. In each cell the molecules have given none to the face, where by the equation they give 1. The values are of the relaxed structure.", "One of the face's Cu has moved by 1.3 Å under the layer, and the values include that change of the face."]}}], "between_the_densities": {"molecules_per_nm²_with_the_lowest_energy_per_molecule": {"rev-vdW-DF2": 3.23, "r²SCAN+rVV10": 3.23, "optB88-vdW": 3.23, "BEEF-vdW": 3.23}, "one_density_is_within_0.05_eV_of_the_lowest_in_every_method": true, "energy_of_each_added_molecule_eV": {"from 3.23 to 4.84 per nm²": {"rev-vdW-DF2": -1.9, "r²SCAN+rVV10": -2.1, "optB88-vdW": -2.6, "BEEF-vdW": -1.3}}, "note": "An added molecule's energy is a small difference between two layers, which magnifies their errors several times."}, "structure_of_one_layer": {"molecules_per_nm²": 3.23, "cell_Å": [[2.991, -5.181, 0.0], [2.991, 5.181, 0.0], [0.0, 0.0, 48.0]], "atoms_Å": ["O 3.50 1.74 1.00 held", "Cu 0.98 -0.50 2.22 held", "Cu 2.12 2.66 1.72 held", "Cu 1.95 -2.58 1.63 held", "Cu 3.38 0.08 1.69 held", "O 3.50 -1.71 2.11 held", "O 2.84 -4.79 3.47 held", "Cu 3.04 -1.50 3.91 held", "Cu 4.33 1.22 4.16 held", "Cu 1.33 1.23 4.21 held", "Cu 2.77 3.87 4.25 held", "O 2.84 2.11 4.84 held", "O 2.76 -1.35 5.78", "Cu 2.83 2.09 6.67", "Cu 1.29 -0.49 6.54", "Cu 4.26 -0.50 6.52", "Cu 2.78 -3.06 6.56", "O 5.76 0.38 7.25", "O 2.80 2.10 8.52", "Cu 2.56 5.41 9.11", "Cu 4.20 -2.21 8.89", "Cu 4.33 2.97 9.08", "Cu 2.77 0.30 8.95", "O 2.81 -1.35 9.79", "O -2.06 -1.06 11.95", "C -0.90 -0.48 11.95", "O -0.36 0.11 10.97", "C -0.12 -0.59 13.23", "C 0.96 0.47 13.44", "C 1.80 0.15 14.68", "C 2.87 1.20 15.00", "C 3.70 0.85 16.23", "C 4.77 1.88 16.57", "C 5.59 1.52 17.80", "C 6.65 2.56 18.15", "C 7.48 2.20 19.39", "C 8.57 3.23 19.69", "C 9.38 2.90 20.94", "N 10.50 3.85 21.09", "H 0.35 -1.60 13.19", "H -0.83 -0.63 14.07", "H 1.62 0.51 12.55", "H 0.50 1.47 13.54", "H 1.14 0.03 15.56", "H 2.29 -0.84 14.53", "H 3.54 1.32 14.12", "H 2.38 2.18 15.15", "H 3.02 0.73 17.10", "H 4.17 -0.14 16.09", "H 4.30 2.87 16.72", "H 5.45 2.00 15.70", "H 4.91 1.38 18.67", "H 6.08 0.54 17.65", "H 7.33 2.70 17.29", "H 6.16 3.54 18.33", "H 6.79 2.13 20.26", "H 7.93 1.20 19.25", "H 8.11 4.23 19.82", "H 9.26 3.31 18.83", "H 8.70 2.86 21.81", "H 9.81 1.88 20.83", "H 10.14 4.81 21.11", "H 10.99 3.69 21.98", "H 3.38 -1.17 10.95"]}, "run_times": ["rev-vdW-DF2 relaxation of a molecule in VASP, with the learned potential PET-MAD-S choosing the steps, 4 runs (40 atoms): 413 to 710 s each on 32 vCPUs (AMD EPYC).", "single points of a molecule in VASP, in rev-vdW-DF2, optB88-vdW, BEEF-vdW (40 atoms): 403 s on 32 vCPUs (AMD EPYC).", "single points of a molecule in VASP, in r²SCAN+rVV10 (40 atoms): 437 s on 32 vCPUs (AMD EPYC).", "search over packings with the learned potential PET-MAD-S and D3, 7 runs (81 to 168 atoms): 1,257 to 2,396 s each on 32 vCPUs (AMD EPYC, Intel Xeon).", "rev-vdW-DF2 relaxation in VASP, with the learned potential PET-MAD-S choosing the steps, 7 runs (64 to 168 atoms): 834 to 2,891 s each on 32 vCPUs (AMD EPYC, Intel Xeon).", "rev-vdW-DF2 relaxation in VASP, with the learned potential PET-MAD-S choosing the steps, 4 runs (24 to 48 atoms): 1,365 to 6,417 s each on 16 vCPUs (AMD EPYC).", "single points in VASP, in rev-vdW-DF2, optB88-vdW, BEEF-vdW, 2 runs (64 to 168 atoms): 803 to 2,062 s each on 32 vCPUs (AMD EPYC, Intel Xeon).", "single points in VASP, in r²SCAN+rVV10, 4 runs (24 to 168 atoms): 212 to 2,336 s each on 32 vCPUs (AMD EPYC).", "single points in VASP, in rev-vdW-DF2, with spin, 2 runs (64 to 168 atoms): 476 to 3,071 s each on 32 vCPUs (AMD EPYC).", "single points in VASP, in rev-vdW-DF2, optB88-vdW, BEEF-vdW, 2 runs (24 to 48 atoms): 1,366 to 2,082 s each on 16 vCPUs (AMD EPYC).", "search over packings with the learned potential PET-MAD-S and D3, 7 runs (35 to 64 atoms): 181 to 630 s each on 16 vCPUs (AMD EPYC, Intel Xeon)."]}